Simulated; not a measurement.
{"series": "Reactions of GaH2(C2H5) in the gas: exchange at Ga–C2H5", "what_changes": "the other molecule", "about": "These values are gathered from the members' own records, and the series may have further members that aren't given here. A pair of members is compared in the methods that have both. The methods disagree on it if two put it in opposite orders, each by more than any stated margin, and it's otherwise too close to tell if one is within that margin. Signs are counted likewise. A percentage is null where the mean size is within the margin. Agreement between methods doesn't show that they're right.", "quantities": [{"quantity": "the reaction's enthalpy at 298 K, in kJ/mol", "methods_and_checks": ["Single points in def2-TZVPD in PySCF, on ωB97X-D3(BJ) structures (or in a few cases ωB97X-V's) that the learned potential OrbMol-v2 proposed, with harmonic thermal terms. Each is one reaction of free molecules in the gas, which was listed by rule, and the pair may react faster in another way. Against measurements on small molecules, ωB97M-V missed three of our five marks. Its reaction enthalpies are off by 7 kJ/mol on average (8%) in 27 cases with no transition metal, which passed, and by 20 (24%) in 14 with one, which missed. Its 16 rates of abstraction are off threefold on average, which passed. Its 12 other rates are off twentyfold, and their changes between like cases by 106%, which missed. The worst are its only two of transition metals: Ti(NMe2)4 with NH3 is ten million times too slow, for no known reason, and Fe(CO)4 with H2, which changes spin, 20,000 times too fast. Its 20 activation energies are off by 7 kJ/mol (42%), which missed. In that order CCSD(T), which lacks that Ti case, is off by 6%, 16%, elevenfold, eightfold and 21%. Four more cases have no calculated rate. Nearly all the rates are of silanes and germanes, and none is of Mo, W, Ru, Rh or Ir, nor of an exchange between centres, a silylation, an addition to an oxo or a transfer of O."], "members": [{"member": "GaH2(C2H5) + AlH3 → GaH3 + AlH2(C2H5)", "note": "Its own record has doubts.", "ωB97M-V": -8.7, "PW6B95-D3(BJ)": -8.0, "PBE0-D3(BJ)": -8.4, "r²SCAN-D4": -8.9}, {"member": "GaH2(C2H5) + BH3 → GaH3 + BH2CH2CH3", "ωB97M-V": -30.3, "PW6B95-D3(BJ)": -29.9, "PBE0-D3(BJ)": -31.8, "r²SCAN-D4": -31.5}, {"member": "GaH2(C2H5) + H2 → GaH3 + C2H6", "ωB97M-V": -30.6, "PW6B95-D3(BJ)": -31.2, "PBE0-D3(BJ)": -30.4, "r²SCAN-D4": -27.4}, {"member": "GaH2(C2H5) + SiH4 → GaH3 + SiH3CH2CH3", "ωB97M-V": -12.1, "PW6B95-D3(BJ)": -10.2, "PBE0-D3(BJ)": -11.7, "r²SCAN-D4": -10.6}], "agreement": {"margin": 4.0, "all methods": {"on_each_member's_sign": {"agree": 4, "disagree": 0}, "on_each_pair's_order": {"agree": 4, "disagree": 0, "too_close_to_tell": 2}}, "PW6B95-D3(BJ) against ωB97M-V": {"on_each_member's_sign": {"agree": 4, "disagree": 0}, "on_each_pair's_order": {"agree": 4, "disagree": 0, "too_close_to_tell": 2}, "mean_difference": 0.6, "mean_absolute_difference_as_percent_of_the_mean_size": 4.4, "mean_absolute_difference_in_changes_between_members_as_percent_of_their_mean_size": 9.3}, "PBE0-D3(BJ) against ωB97M-V": {"on_each_member's_sign": {"agree": 4, "disagree": 0}, "on_each_pair's_order": {"agree": 4, "disagree": 0, "too_close_to_tell": 2}, "mean_difference": -0.15, "mean_absolute_difference_as_percent_of_the_mean_size": 2.9, "mean_absolute_difference_in_changes_between_members_as_percent_of_their_mean_size": 6.9}, "r²SCAN-D4 against ωB97M-V": {"on_each_member's_sign": {"agree": 4, "disagree": 0}, "on_each_pair's_order": {"agree": 4, "disagree": 0, "too_close_to_tell": 2}, "mean_difference": 0.825, "mean_absolute_difference_as_percent_of_the_mean_size": 7.5, "mean_absolute_difference_in_changes_between_members_as_percent_of_their_mean_size": 17.8}}}, {"quantity": "the enthalpy of the fastest path's highest saddle over the free reactants at 298 K, in kJ/mol", "methods_and_checks": ["Single points in def2-TZVPD in PySCF, on ωB97X-D3(BJ) structures (or in a few cases ωB97X-V's) that the learned potential OrbMol-v2 proposed, with harmonic thermal terms. Each is one reaction of free molecules in the gas, which was listed by rule, and the pair may react faster in another way. Against measurements on small molecules, ωB97M-V missed three of our five marks. Its reaction enthalpies are off by 7 kJ/mol on average (8%) in 27 cases with no transition metal, which passed, and by 20 (24%) in 14 with one, which missed. Its 16 rates of abstraction are off threefold on average, which passed. Its 12 other rates are off twentyfold, and their changes between like cases by 106%, which missed. The worst are its only two of transition metals: Ti(NMe2)4 with NH3 is ten million times too slow, for no known reason, and Fe(CO)4 with H2, which changes spin, 20,000 times too fast. Its 20 activation energies are off by 7 kJ/mol (42%), which missed. In that order CCSD(T), which lacks that Ti case, is off by 6%, 16%, elevenfold, eightfold and 21%. Four more cases have no calculated rate. Nearly all the rates are of silanes and germanes, and none is of Mo, W, Ru, Rh or Ir, nor of an exchange between centres, a silylation, an addition to an oxo or a transfer of O."], "members": [{"member": "GaH2(C2H5) + H2 → GaH3 + C2H6", "ωB97M-V": 126.8, "PW6B95-D3(BJ)": 123.2, "PBE0-D3(BJ)": 108.9, "r²SCAN-D4": 103.7}, {"member": "GaH2(C2H5) + SiH4 → GaH3 + SiH3CH2CH3", "ωB97M-V": 110.6, "PW6B95-D3(BJ)": 102.8, "PBE0-D3(BJ)": 95.3, "r²SCAN-D4": 93.2}], "agreement": {"margin": 4.0, "all methods": {"on_each_member's_sign": {"agree": 2, "disagree": 0}, "on_each_pair's_order": {"agree": 1, "disagree": 0}}, "PW6B95-D3(BJ) against ωB97M-V": {"on_each_member's_sign": {"agree": 2, "disagree": 0}, "on_each_pair's_order": {"agree": 1, "disagree": 0}, "mean_difference": -5.7, "mean_absolute_difference_as_percent_of_the_mean_size": 4.8, "mean_absolute_difference_in_changes_between_members_as_percent_of_their_mean_size": 25.9}, "PBE0-D3(BJ) against ωB97M-V": {"on_each_member's_sign": {"agree": 2, "disagree": 0}, "on_each_pair's_order": {"agree": 1, "disagree": 0}, "mean_difference": -16.6, "mean_absolute_difference_as_percent_of_the_mean_size": 14.0, "mean_absolute_difference_in_changes_between_members_as_percent_of_their_mean_size": 16.0}, "r²SCAN-D4 against ωB97M-V": {"on_each_member's_sign": {"agree": 2, "disagree": 0}, "on_each_pair's_order": {"agree": 1, "disagree": 0}, "mean_difference": -20.2, "mean_absolute_difference_as_percent_of_the_mean_size": 17.1, "mean_absolute_difference_in_changes_between_members_as_percent_of_their_mean_size": 35.2}}}]}